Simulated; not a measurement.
{"formula": "LiCa2AtO6", "space_group": "R-3", "property": "Bader charges", "method": {"name": "r²SCAN, with Bader's analysis of the density", "program": "our DFT code", "known_error": "In our tests on over 100 crystals, our DFT code's and VASP's mean charges of an element differed by 0.01 e in the median, and by about 0.3 e at most, in perchlorates, where our DFT code's match a calculation with all the electrons."}, "notes": ["A Bader charge is not an oxidation state: in a salt it's usually smaller, and in an alloy it also counts how the atoms share the space.", "Our own script averages the atoms' charges, and gives any maximum of the density on a bond between two like atoms of a non-metal or metalloid to those atoms.", "The values leave out spin–orbit coupling.", "The remaining notes are on the crystal's structure and ground state.", "Nearly all the compounds of At from which the hull is built are copies of like elements' compounds, so a missing competing phase is likelier than usual.", "Spin–orbit coupling, left out unless a result names it, is strong in At. In our r²SCAN tests it raised four astatides' formation energies by 0.2 eV per At atom, lowered KAtF₄'s by as much, and narrowed the astatides' gaps by up to 0.9 eV.", "The gap in r²SCAN is typically 20 to 30% too narrow, by our tests."], "values": {"mean_charges_e": {"Li": 0.92, "Ca": 1.63, "At": 3.31, "O": -1.25}, "mean_basin_volumes_Å3": {"Li": 3.1, "Ca": 12.3, "At": 10.8, "O": 14.5}}, "structure": {"cell": {"a": 5.668, "c": 13.551}, "sites": [["Li", "3a", 0, 0, 0], ["Ca", "6c", 0, 0, 0.2575], ["At", "3b", 0, 0, 0.5], ["O", "18f", 0.0211, 0.4196, 0.2514]], "relaxed_in": "r²SCAN", "starting_structure": "a guess, made by putting other elements into another crystal's structure, with its cell estimated from like compounds, by learned potentials and a fit to DFT's volumes"}, "ground_state": {"method": "r²SCAN", "program": "our DFT code", "energy_above_hull_meV_per_atom": 39, "magnetic_order": "none"}, "run_times": {"this_property": ["Our DFT code, r²SCAN single point with Bader charges (10 atoms, 7×7×7 k-mesh): 17 s on 4 vCPUs (Intel Xeon)."]}}